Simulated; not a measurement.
{"formula": "SrRu2C2", "space_group": "Fddd", "property": "plasma frequency and Fermi velocity", "method": {"name": "r²SCAN", "program": "The DFT code and BoltzTraP2 26.3.1", "known_error": "In our tests on 28 metals, its plasma frequencies missed the measured ones by 13% in the median and were mostly too high, most of all in the magnets Fe and FeSn, at 1.7 and 2.6 times the measured."}, "notes": ["BoltzTraP2 interpolated the bands from 280 irreducible k-points. The sums over the Fermi surface are at 300 K, without spin–orbit coupling. The plasma frequency is Drude's, unscreened. All electrons are taken to have one mean free path λ, which isn't calculated. Correlations that make electrons heavier are left out."], "values": {"plasma_frequency_eV": 2.6, "rms_fermi_velocity_1e5_m_per_s": 4.58, "resistivity_times_mean_free_path_1e-16_ohm_m2": 34.6, "lowest_plasma_frequency_eV": 1.98, "highest_plasma_frequency_eV": 3.18, "resistivity_times_mean_free_path_along_best_axis_1e-16_ohm_m2": 23.3, "resistivity_times_mean_free_path_along_worst_axis_1e-16_ohm_m2": 55.3}, "structure": {"origin_choice": 2, "cell": {"a": 6.152, "b": 9.137, "c": 10}, "sites": [["Sr", "8a", 0.125, 0.125, 0.125], ["Ru", "16g", 0.125, 0.125, 0.4912], ["C", "16f", 0.125, 0.4488, 0.125]], "relaxed_in": "r²SCAN", "starting_structure": "a guess, made by putting other elements into a structure that a learned potential had relaxed, and scaling its cell"}, "ground_state": {"method": "r²SCAN", "program": "dft", "energy_above_hull_meV_per_atom": 18, "magnetic_order": "none"}, "notes_on_the_results": {"notes": ["The plasma frequency is 3.18 eV along b, 2.48 along a and 1.98 along c, with a root mean square of 2.60. On their own k-mesh, these sums have 0.17 states per eV and atom at the Fermi level.", "The resistivity times λ is 23.3 × 10⁻¹⁶ Ω m² along b, 39.0 along a and 55.3 along c, with a harmonic mean of 34.6."]}, "run_times": {"this_property": ["r²SCAN single point with band energies, 3 runs (10 atoms, 7×7×7 k-mesh): from 8 s (bands at 99 k-points) to 17 s (bands at 320 k-points) on 16 vCPUs, summing to 38 s.", "BoltzTraP2, band interpolation and Boltzmann transport, 2 runs (10 atoms, 4 bands): 5 s (99 irreducible k-points) and 5 s (280 irreducible k-points) on 4 vCPUs (AMD EPYC).", "Together these used 11 vCPU-minutes."]}}